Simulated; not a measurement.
{"formula": "AcCm3N4", "space_group": "Amm2", "property": "magnetic ground state among collinear orders", "method": {"name": "r²SCAN", "program": "dft", "known_error": "On compounds of Ce, Yb and the actinides in our tests, it told rightly whether a magnet has a net moment or is an antiferromagnet in 29 of 41, and gave moments to 30 of 43 that have no magnetic order."}, "notes": ["The moments are spins alone, and a site's is that within a sphere whose radius is about 0.4 of its atom's shortest bond.", "A label such as Cm1 counts that element's sites, in the structure's order.", "The values with spin–orbit coupling rest on a further run, with no atom moved and the spins started along c. All the others leave it out.", "Nearly all the compounds of Cm from which the hull is built are copies of like elements' compounds, so a missing competing phase is likelier than usual.", "r²SCAN can choose the wrong magnetic order in a metal."], "caution": "Some of these results are doubtful; see the notes after them.", "values": {"magnetic_order": "ferromagnetic", "kind_of_order_is_decided_in_this_method": true, "net_moment_μB_per_formula_unit": 21.0, "magnetisation_T": 1.76, "site_moments_μB": {"Ac": 0.04, "Cm1": 6.48, "Cm2": 6.33, "N3": -0.09, "N2": -0.14, "N1": -0.13}, "with_spin_orbit": {"sizes_of_spin_moments_μB": {"Cm": {"from": 6.13, "to": 6.29}}, "net_spin_moment_μB_per_formula_unit": 20.46}, "without_it_on_the_same_k_points": {"sizes_of_spin_moments_μB": {"Cm": {"from": 6.32, "to": 6.48}}, "net_spin_moment_μB_per_formula_unit": 20.99}, "list_of_orders_from_another_structure_or_filling": [{"order": "parallel spins", "energy_meV_per_magnetic_atom": 0}, {"order": "spins opposed in 31% of the Cm–Cm pairs at 3.65 Å and 1/3 at 5.17 Å", "energy_meV_per_magnetic_atom": 16.1}, {"order": "spins opposed in 35% of the Cm–Cm pairs at 3.65 Å and 1/3 at 5.17 Å", "energy_meV_per_magnetic_atom": 16.8}, {"order": "spins opposed in 62% of the Cm–Cm pairs at 3.65 Å and none at 5.17 Å", "energy_meV_per_magnetic_atom": 19.0}, {"order": "spins opposed in 46% of the Cm–Cm pairs at 3.65 Å and all at 5.17 Å", "energy_meV_per_magnetic_atom": 31}]}, "structure": {"cell": {"a": 3.603, "b": 7.224, "c": 10.688}, "sites": [["Ac", "2a", 0, 0, 0], ["Cm", "2a", 0, 0, 0.4973], ["Cm", "4e", 0.5, 0.2481, 0.2532], ["N", "2a", 0, 0, 0.2439], ["N", "2a", 0, 0, 0.7299], ["N", "4e", 0.5, 0.2369, 0.4699]], "relaxed_in": "r²SCAN", "starting_structure": "a guess, made by putting other elements into a known structure and scaling its cell"}, "ground_state": {"method": "r²SCAN", "program": "dft", "energy_above_hull_meV_per_atom": 52}, "notes_on_the_results": {"notes": ["By their coarse meshes of k-points, the list's energies can be several meV off.", "The runs in the list of orders had another structure, spin state or filling of the orbitals than the ground state, so their energies don't measure the coupling of its spins.", "The crystal's relaxation began in space group Cmmm with 8 atoms in the primitive cell, and didn't keep that symmetry.", "The pairs that N bridges at over 140° are Cm–N–Cm at 5.08 to 5.34 Å (169 to 176°).", "This is the lowest state found from ten collinear starts. The list's distances and energies, per Cm, are from rougher runs with fewer k-points, on the structure to which parallel spins first relaxed. With the two compared states relaxed and with the full k-points, the best other state lies 5.9 meV per Cm higher. The list leaves out further states, from +20 up.", "Parallel spins gain 39 meV per Cm by a distortion that changes the crystal's symmetry, to which an opposed order led, and the comparison allows for that. Much of that gain may come from another filling of the f orbitals, and not from the atoms' moves.", "The minority spin has a gap of 1.16 eV, with the Fermi level within 0.05 eV of its upper edge.", "The ground state's bands, in r²SCAN, touch or overlap only slightly, and that functional can close a real gap."]}}